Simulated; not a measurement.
{"formula": "La2YTe4", "space_group": "I-42d", "property": "Bader charges", "method": {"name": "r²SCAN+rVV10, with Bader's analysis of the density", "program": "our DFT code", "known_error": "In our tests on over 100 crystals, our DFT code's and VASP's mean charges of an element differed by 0.01 e in the median, and by about 0.3 e at most, in perchlorates, where our DFT code's match a calculation with all the electrons."}, "notes": ["A Bader charge is not an oxidation state: in a salt it's usually smaller, and in an alloy it also counts how the atoms share the space.", "Our own script averages the atoms' charges, and gives any maximum of the density on a bond between two like atoms of a non-metal or metalloid to those atoms.", "Electrons between the atoms, as in an electride, count as an atom's unless the density has a maximum there.", "The values leave out spin–orbit coupling."], "structure": {"cell": {"a": 9.474, "c": 9.67}, "sites": [["La", "8d", 0.3805, 0.25, 0.125], ["Y", "4a", 0, 0, 0], ["Te", "16e", 0.0731, 0.1817, 0.2961]], "relaxed_in": "r²SCAN+rVV10", "starting_structure": "a guess, made by putting other elements into another crystal's structure, and relaxing or resizing it with learned potentials"}, "values": {"mean_charges_e": {"La": 1.61, "Y": 1.78, "Te": -1.25}, "mean_basin_volumes_Å3": {"La": 23.1, "Y": 17.2, "Te": 38.4}}, "ground_state": {"method": "r²SCAN+rVV10", "program": "our DFT code", "energy_above_hull_meV_per_atom": 52, "magnetic_order": "none"}, "run_times": {"this_property": ["Our DFT code, r²SCAN+rVV10 single point with Bader charges (14 atoms, 6×6×6 k-mesh): 33 s on 16 vCPUs (Intel Xeon)."]}}